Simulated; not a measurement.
{"series": "Core-level shifts of the host's atoms around a guest on a site of Ca next to a vacancy of Ca in fluorite CaF₂", "what_changes": "the guest and the charge, and with them at times the shape or the kind of site", "about": "These values are gathered from the members' own records, and the series may have further members that aren't given here. A pair of members is compared in the methods that have both. The methods disagree on it if two put it in opposite orders, each by more than any stated margin, and it's otherwise too close to tell if one is within that margin. Signs are counted likewise. A percentage is null where the mean size is within the margin. Agreement between methods doesn't show that they're right.", "quantities": [{"quantity": "the F 1s shift of any F that is bonded to H, or else of the defect's own F, or else of the one whose bonds it changes most, or if our count of bonds finds none, of the one within 5.5 Å that has the largest initial-state shift, against its own site in the perfect crystal (or, if it's on none, the mean of the sites), in eV", "methods_and_checks": ["Each is a ΔSCF shift in VASP, with a whole core hole, on r²SCAN's structure in a cell of 120 sites, and is positive for a higher binding energy. A small v is a vacancy. This method missed its lab check: r²SCAN's shifts of hosts' atoms were a mean 56% off those measured for the same bonds at surfaces, at interfaces and in films, mostly too large at charged defects and too small at neutral ones, and its shifts of guests were 89% off. That of Si–H in silicon had the wrong sign, and no metal's line was checked."], "members": [{"member": "La_Ca–v_Ca(-1)", "note": "The F is on or near a site of its own, 2.3 Å from the nearest part of the defect, and has 1 La at 2.30 Å and 2 Ca at 2.30 Å.", "r²SCAN": -0.47, "HSE06": -0.45, "PBEsol": -0.44}, {"member": "Y_Ca–v_Ca(-1)", "note": "The F is on or near a site of its own, 2.2 Å from the nearest part of the defect, and has 1 Y at 2.18 Å and 2 Ca at 2.32 Å.", "r²SCAN": -0.43, "HSE06": -0.42, "PBEsol": -0.42}], "agreement": {"margin": 0.1, "all methods": {"on_each_member's_sign": {"agree": 2, "disagree": 0}, "on_each_pair's_order": {"agree": 0, "disagree": 0, "too_close_to_tell": 1}}, "HSE06 against r²SCAN": {"on_each_member's_sign": {"agree": 2, "disagree": 0}, "on_each_pair's_order": {"agree": 0, "disagree": 0, "too_close_to_tell": 1}, "mean_difference": 0.015, "mean_absolute_difference_as_percent_of_the_mean_size": 3.3, "mean_absolute_difference_in_changes_between_members_as_percent_of_their_mean_size": null}, "PBEsol against r²SCAN": {"on_each_member's_sign": {"agree": 2, "disagree": 0}, "on_each_pair's_order": {"agree": 0, "disagree": 0, "too_close_to_tell": 1}, "mean_difference": 0.02, "mean_absolute_difference_as_percent_of_the_mean_size": 4.4, "mean_absolute_difference_in_changes_between_members_as_percent_of_their_mean_size": null}}}]}